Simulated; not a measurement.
{"material": "Fddd TiSi₂(001) on C2/c Ta₂O₅(100)", "family": "metals on semiconductors and insulators", "design": {"substrate": "Ta2O5", "film": "TiSi2", "fit": 1}, "method": "One abrupt interface between two stoichiometric slabs in vacuum, at 0 K, with the film strained to the substrate. Indices are on the axes of each space group's standard setting. Each crystal was relaxed beforehand in r²SCAN+rVV10 in VASP. The learned potential PET-MAD ranked its faces and endings, and with D3 chose the arrangement, and but for magnetic metals and some other magnets set the film's thinning and inner displacements and each slab's far face, which DFT holds as they are. r²SCAN+rVV10 in our DFT code (PAW, 480 eV, dipole correction) relaxed up to 6 Å on each side of the interface, and the same atoms of each slab alone, for up to three pairs of endings. The values are those of the pair with the highest work of separation less the cost of its two cuts, which is the potential's less what the bare slabs gain in DFT. Band edges are those of the unstrained bulk crystals in HSE06, plus any spin–orbit shift from r²SCAN in VASP, lined up by the atoms' potentials in each slab's middle, and followed to the interface along any field there.", "check_against_measurements": {"summary": "The barriers were compared with published measurements on 249 pairs, whatever face was measured and with a pair's two barriers related by its measured gap, and were 0.45 eV off for electrons and 0.53 for holes (root mean square), with the largest misses on wide gaps. Their differences between two substrates under one metal beat predicting none, though for electrons only narrowly without the gaps of over 5 eV, but those between two metals on one substrate didn't: they were 0.44 eV off against 0.38, though 70% of those measured at 0.2 eV or more had the right sign. The works were compared with those of 62 pairs, mostly from liquid drops on ceramics or glass and then raised by 28% (the median by which the solid metals' calculated surface energies exceed their liquids' measured surface tensions), and were 0.76 J/m² too high on average, most of all on nitrides, SiC and diamond, and their differences were worse than predicting none (1.04 against 0.54 J/m²). The dipole is unchecked. Where two metals' barriers were calculated to differ by 0.65 eV or more, the measured difference was typically a third of that, so a ranking of metals is the calculation's, and may not hold in real contacts. The 25 electron barriers that were calculated at 0.6 eV or less, with 1.5 eV or more for holes, were 0.5 eV too low on average. About a fifth of the library was added after this comparison: most of its magnets, ordered alloys and semimetals, every crystal of over 24 atoms, and those with Pr, Nd or a noble gas. Eleven electron barriers with those metals, seven of them Cr's, were then 0.77 eV off, or 0.43 without Cr on BN, which was 2.2 eV too low. Three more were stopped unfinished.", "properties": {"electron barrier": {"bar": "missed, with an error in a change of substrate of 0.63 eV, against a bar of 0.40 and 1.31 for predicting no change", "least_change_taken_as_resolved": "0.65 eV"}, "hole barrier": {"bar": "missed, with an error in a change of substrate of 0.80 eV, against a bar of 0.40 and 1.71 for predicting no change", "least_change_taken_as_resolved": "0.8 eV"}}, "failed": {"a barrier's change between two metals on one substrate": "an error of 0.44 eV, against a bar of 0.40 and 0.38 for predicting no change", "work of separation": "an error in a change of 1.04 J/m², against a bar of 0.45 and 0.54 for predicting no change"}}, "known_limit": "Against measurements of liquid metals on crystals with a gap, this method's works of separation did worse than predicting no change. They are those of ideal, clean faces, and can be many times the measured ones, above all on diamond, SiC and nitrides. Our DFT code often warns that a k-mesh, which is shifted off Γ, lacks the crystal's symmetry. For 107 bulk crystals with that warning, the HSE06 gaps were within 0.1 eV of VASP's. Its effect on the slabs is untested.", "warnings": ["This is the B form of Ta₂O₅, which is made under pressure, and not the form of usual films.", "Nothing tests how far the two crystals would react in time, or whether this interface could be grown. Other faces, endings or oxygen contents can give very different values."], "substrate": {"formula": "Ta2O5", "space_group": "C2/c", "lattice_lengths_A": [12.798, 4.838, 5.511], "face": "(100)", "cells_in_the_ending": 1, "outer_planes_before_relaxing": "O₂, Ta₂ at 0.8 Å, O₂ at 1.2 Å, O₂ at 2.5 Å", "on_the_relaxed_bare_face": "each element's outermost atom lies at a depth of 0.0 Å for O and 0.8 Å for Ta", "hse06_gap_eV": 4.69, "r2scan_rvv10_gap_without_spin_orbit_coupling_eV": 3.68, "spin_orbit_coupling_included": true, "bare_ionisation_energy_eV": 8.86, "bare_electron_affinity_eV": 4.17}, "film": {"formula": "TiSi2", "space_group": "Fddd", "lattice_lengths_A": [4.777, 8.226, 8.508], "face": "(001)", "cells_in_the_ending": 1, "outer_planes_before_relaxing": "TiSi₂, TiSi₂ at 2.1 Å", "on_the_relaxed_bare_face": "each element's outermost atom lies at a depth of 0.0 Å for Si and 0.0 Å for Ti", "note": "The lattice lengths are the unstrained crystal's, and the bare levels the strained film's.", "bare_work_function_eV": 3.63}, "fit": "4 cells of TiSi₂(001) on 3 of Ta₂O₅(100), with [100] along [010], in 80.0 Å² and 198 atoms; the film is strained by +1.3% and +0.5% in the plane and −0.1% along its normal", "values": {"electron_barrier_eV": 0.71, "hole_barrier_eV": 3.97, "work_of_separation_J_per_m2": 1.43, "shortest_distance_across_A": 1.79, "interface_dipole_eV": -1.25}, "standard_errors": {}, "definitions": {"electron_barrier_eV": "The substrate's conduction edge less the Fermi level.", "hole_barrier_eV": "The Fermi level less the substrate's valence edge.", "work_of_separation_J_per_m2": "The energy to part the interface into two relaxed slabs, with the film still strained.", "shortest_distance_across_A": "The shortest distance between an atom of the substrate and one of the film.", "interface_dipole_eV": "How far joining raises the film's levels against the substrate's, from where a common vacuum level puts them."}, "search": ["the learned potential PET-MAD, with D3's dispersion, relaxed 32 placings, and has a work of separation of 1.54 J/m² for this one", "Ta₂O₅ ends, before relaxing and in one cell of its face, in O₂, Ta₂ at 0.8 Å, O₂ at 1.2 Å, O₂ at 2.5 Å", "TiSi₂ ends, before relaxing and in one cell of its face, in TiSi₂, TiSi₂ at 2.1 Å"], "other_endings": [], "bonding": "shortest distance across 1.79 Å (Si–O, the film's atom first); contacts within 1.17 times their covalent radii and 0.7 Å of both atoms' shortest: Si–O 5.0 per nm² at 1.79–1.90 Å, Ti–O 5.0 per nm² at 1.94–2.29 Å, Si–Ta 5.0 per nm² at 2.53–3.11 Å", "structure": {"cell_A": [[4.838, 0.0, 0.0], [0.0, 16.533, 0.0], [0.0, 0.0, 43.2]], "symbols": "O O Ta Ta O O O O O O Ta Ta O O O O Ta Ta O O O O O O Ta Ta O O O O Ta Ta O O O O O O Ta Ta O O O O Ta Ta O O O O O O Ta Ta O O O O Ta Ta O O O O O O Ta Ta O O O O Ta Ta O O O O O O Ta Ta O O O O Ta Ta O O O O O O Ta Ta O O O O Ta Ta O O O O O O Ta Ta O O O O Ta Ta O O O O O O Ta Ta O O Ti Si Si Ti Si Si Ti Si Si Ti Si Si Ti Si Si Ti Si Si Ti Si Si Ti Si Si Ti Si Si Ti Si Si Ti Si Si Ti Si Si Ti Si Si Ti Si Si Ti Si Si Ti Si Si Ti Si Si Ti Si Si Ti Si Si Ti Si Si Ti Si Si Ti Si Si Ti Si Si Ti Si Si", "substrate_atoms": 126, "positions_from_the_learned_potential_A": [[0.14, 5.14, 6.67], [4.69, 2.39, 6.67], [1.07, 3.65, 7.48], [3.75, 0.89, 7.48], [2.27, 2.12, 7.48], [2.56, 4.88, 7.48], [4.34, 0.99, 9.27], [0.49, 3.74, 9.27], [2.7, 2.86, 10.61], [2.14, 0.11, 10.61], [3.64, 1.34, 11.01], [1.2, 4.09, 11.01], [4.49, 5.05, 11.82], [0.35, 2.29, 11.82], [2.77, 1.22, 12.92], [2.07, 3.98, 12.92], [3.61, 4.94, 13.74], [1.23, 2.19, 13.74], [4.56, 3.41, 14.13], [0.27, 0.66, 14.13], [1.96, 2.55, 15.47], [2.88, 5.3, 15.47], [0.27, 4.44, 16.82], [4.56, 1.68, 16.82], [1.23, 2.91, 17.2], [3.61, 0.15, 17.2], [2.07, 1.12, 18.02], [2.77, 3.88, 18.02], [0.34, 2.8, 19.16], [4.49, 0.04, 19.13], [1.21, 0.97, 19.9], [3.63, 3.74, 19.93], [2.1, 4.96, 20.32], [2.7, 2.22, 20.35], [4.22, 4.22, 21.72], [0.45, 1.32, 21.67], [2.75, 0.55, 22.99], [2.02, 3.37, 22.97], [3.58, 4.37, 23.5], [1.27, 1.71, 23.31], [4.55, 2.73, 24.05], [0.26, 5.46, 24.09], [0.14, 10.65, 6.67], [4.69, 7.9, 6.67], [1.07, 9.16, 7.48], [3.75, 6.4, 7.48], [2.27, 7.63, 7.48], [2.56, 10.39, 7.48], [4.34, 6.5, 9.27], [0.49, 9.25, 9.27], [2.7, 8.37, 10.61], [2.14, 5.62, 10.61], [3.64, 6.85, 11.01], [1.2, 9.61, 11.01], [4.49, 10.56, 11.82], [0.35, 7.8, 11.82], [2.77, 6.73, 12.92], [2.07, 9.49, 12.92], [3.61, 10.45, 13.74], [1.23, 7.7, 13.74], [4.56, 8.93, 14.13], [0.27, 6.17, 14.13], [1.96, 8.06, 15.47], [2.88, 10.81, 15.47], [0.27, 9.95, 16.82], [4.56, 7.19, 16.82], [1.23, 8.42, 17.2], [3.61, 5.66, 17.2], [2.07, 6.63, 18.02], [2.77, 9.39, 18.02], [0.34, 8.31, 19.13], [4.47, 5.55, 19.14], [1.21, 6.49, 19.86], [3.62, 9.26, 19.9], [2.14, 10.49, 20.37], [2.7, 7.73, 20.35], [4.41, 9.62, 21.65], [0.47, 6.83, 21.64], [2.7, 6.16, 23.86], [2.18, 8.75, 23.03], [3.63, 9.97, 23.31], [1.17, 7.19, 23.32], [4.67, 8.28, 24.22], [0.3, 10.98, 24.08], [0.14, 16.16, 6.67], [4.69, 13.41, 6.67], [1.07, 14.67, 7.48], [3.75, 11.91, 7.48], [2.27, 13.14, 7.48], [2.56, 15.9, 7.48], [4.34, 12.01, 9.27], [0.49, 14.76, 9.27], [2.7, 13.89, 10.61], [2.14, 11.13, 10.61], [3.64, 12.36, 11.01], [1.2, 15.12, 11.01], [4.49, 16.07, 11.82], [0.35, 13.31, 11.82], [2.77, 12.24, 12.92], [2.07, 15.0, 12.92], [3.61, 15.97, 13.74], [1.23, 13.21, 13.74], [4.56, 14.44, 14.13], [0.27, 11.68, 14.13], [1.96, 13.57, 15.47], [2.88, 16.33, 15.47], [0.27, 15.46, 16.82], [4.56, 12.7, 16.82], [1.23, 13.93, 17.2], [3.61, 11.17, 17.2], [2.07, 12.14, 18.02], [2.77, 14.9, 18.02], [0.38, 13.82, 19.15], [4.5, 11.08, 19.17], [1.18, 12.02, 20.02], [3.63, 14.74, 19.86], [2.14, 15.99, 20.35], [2.75, 13.22, 20.32], [4.38, 15.09, 21.64], [0.66, 12.5, 21.79], [2.78, 11.6, 23.06], [2.16, 14.49, 23.81], [3.73, 15.5, 23.31], [1.28, 12.69, 23.65], [4.51, 13.76, 24.15], [0.29, 16.52, 24.22], [1.21, 8.82, 36.53], [3.74, 7.51, 36.53], [3.51, 10.12, 36.53], [2.42, 6.74, 34.46], [0.01, 8.11, 34.42], [2.4, 9.52, 34.42], [3.63, 8.81, 32.32], [3.64, 11.6, 32.33], [3.61, 6.03, 32.33], [2.43, 10.88, 30.24], [2.43, 8.08, 30.22], [0.04, 9.52, 30.23], [1.26, 8.83, 28.07], [3.68, 7.48, 28.16], [3.68, 10.16, 28.15], [0.11, 10.9, 26.04], [0.13, 7.88, 25.96], [2.63, 9.59, 26.06], [3.63, 12.95, 36.53], [1.32, 11.64, 36.53], [1.09, 14.25, 36.53], [4.84, 10.88, 34.46], [2.43, 12.24, 34.42], [4.82, 13.65, 34.42], [1.21, 12.94, 32.32], [1.22, 15.73, 32.33], [1.19, 10.16, 32.33], [4.81, 15.02, 30.24], [4.82, 12.23, 30.24], [2.41, 13.68, 30.22], [3.63, 12.96, 28.11], [1.22, 11.61, 28.17], [1.18, 14.3, 28.15], [2.28, 14.99, 26.0], [2.37, 12.22, 26.12], [4.81, 13.74, 25.96], [1.21, 0.55, 36.53], [3.74, 15.77, 36.53], [3.51, 1.85, 36.53], [2.42, 15.01, 34.46], [0.01, 16.37, 34.42], [2.4, 1.25, 34.42], [3.63, 0.54, 32.32], [3.64, 3.33, 32.33], [3.61, 14.29, 32.33], [2.4, 2.62, 30.24], [2.37, 16.38, 30.22], [4.82, 1.28, 30.23], [1.11, 0.52, 28.07], [3.52, 15.71, 28.16], [3.56, 1.87, 28.14], [4.75, 2.65, 26.04], [4.54, 16.37, 25.95], [2.36, 1.33, 26.03], [3.63, 4.68, 36.53], [1.32, 3.37, 36.53], [1.09, 5.98, 36.53], [4.84, 2.61, 34.46], [2.43, 3.97, 34.42], [4.82, 5.38, 34.42], [1.21, 4.68, 32.32], [1.22, 7.46, 32.33], [1.19, 1.89, 32.33], [0.02, 6.74, 30.26], [4.82, 3.96, 30.24], [2.45, 5.39, 30.23], [3.68, 4.7, 28.09], [1.18, 3.31, 28.16], [1.28, 6.05, 28.17], [2.58, 6.64, 26.05], [2.33, 3.92, 26.1], [0.32, 5.41, 25.9]], "relaxed_positions_A": [[0.14, 5.14, 6.67], [4.69, 2.39, 6.67], [1.07, 3.65, 7.48], [3.75, 0.89, 7.48], [2.27, 2.12, 7.48], [2.56, 4.88, 7.48], [4.34, 0.99, 9.27], [0.49, 3.74, 9.27], [2.7, 2.86, 10.61], [2.14, 0.11, 10.61], [3.64, 1.34, 11.01], [1.2, 4.09, 11.01], [4.49, 5.05, 11.82], [0.35, 2.29, 11.82], [2.77, 1.22, 12.92], [2.07, 3.98, 12.92], [3.61, 4.94, 13.74], [1.23, 2.19, 13.74], [4.56, 3.41, 14.13], [0.27, 0.66, 14.13], [1.96, 2.55, 15.47], [2.88, 5.3, 15.47], [0.27, 4.44, 16.82], [4.56, 1.68, 16.82], [1.23, 2.91, 17.2], [3.61, 0.15, 17.2], [2.07, 1.12, 18.02], [2.77, 3.88, 18.02], [0.34, 2.81, 19.14], [4.49, 0.05, 19.11], [1.19, 1.0, 19.91], [3.64, 3.78, 19.96], [2.12, 5.0, 20.31], [2.67, 2.25, 20.34], [4.25, 4.18, 21.72], [0.4, 1.32, 21.64], [2.72, 0.54, 23.01], [2.03, 3.36, 22.99], [3.58, 4.37, 23.52], [1.25, 1.68, 23.29], [4.57, 2.75, 24.08], [0.26, 5.45, 24.12], [0.14, 10.65, 6.67], [4.69, 7.9, 6.67], [1.07, 9.16, 7.48], [3.75, 6.4, 7.48], [2.27, 7.63, 7.48], [2.56, 10.39, 7.48], [4.34, 6.5, 9.27], [0.49, 9.25, 9.27], [2.7, 8.37, 10.61], [2.14, 5.62, 10.61], [3.64, 6.85, 11.01], [1.2, 9.61, 11.01], [4.49, 10.56, 11.82], [0.35, 7.8, 11.82], [2.77, 6.73, 12.92], [2.07, 9.49, 12.92], [3.61, 10.45, 13.74], [1.23, 7.7, 13.74], [4.56, 8.93, 14.13], [0.27, 6.17, 14.13], [1.96, 8.06, 15.47], [2.88, 10.81, 15.47], [0.27, 9.95, 16.82], [4.56, 7.19, 16.82], [1.23, 8.42, 17.2], [3.61, 5.66, 17.2], [2.07, 6.63, 18.02], [2.77, 9.39, 18.02], [0.34, 8.31, 19.12], [4.48, 5.56, 19.13], [1.19, 6.54, 19.91], [3.61, 9.32, 19.91], [2.15, 10.5, 20.39], [2.7, 7.75, 20.34], [4.47, 9.63, 21.61], [0.48, 6.81, 21.68], [2.71, 6.13, 23.89], [2.25, 8.72, 23.09], [3.66, 10.03, 23.26], [1.2, 7.2, 23.37], [4.69, 8.31, 24.22], [0.29, 10.94, 24.15], [0.14, 16.16, 6.67], [4.69, 13.41, 6.67], [1.07, 14.67, 7.48], [3.75, 11.91, 7.48], [2.27, 13.14, 7.48], [2.56, 15.9, 7.48], [4.34, 12.01, 9.27], [0.49, 14.76, 9.27], [2.7, 13.89, 10.61], [2.14, 11.13, 10.61], [3.64, 12.36, 11.01], [1.2, 15.12, 11.01], [4.49, 16.07, 11.82], [0.35, 13.31, 11.82], [2.77, 12.24, 12.92], [2.07, 15.0, 12.92], [3.61, 15.97, 13.74], [1.23, 13.21, 13.74], [4.56, 14.44, 14.13], [0.27, 11.68, 14.13], [1.96, 13.57, 15.47], [2.88, 16.33, 15.47], [0.27, 15.46, 16.82], [4.56, 12.7, 16.82], [1.23, 13.93, 17.2], [3.61, 11.17, 17.2], [2.07, 12.14, 18.02], [2.77, 14.9, 18.02], [0.37, 13.82, 19.15], [4.49, 11.08, 19.16], [1.14, 12.07, 20.11], [3.64, 14.76, 19.88], [2.14, 16.02, 20.33], [2.73, 13.25, 20.33], [4.39, 15.12, 21.62], [0.65, 12.46, 21.81], [2.74, 11.59, 23.1], [2.12, 14.58, 23.83], [3.72, 15.46, 23.32], [1.3, 12.7, 23.95], [4.47, 13.75, 24.1], [0.23, 16.6, 24.23], [1.21, 8.88, 36.63], [3.74, 7.56, 36.62], [3.51, 10.18, 36.63], [2.42, 6.8, 34.56], [0.01, 8.16, 34.52], [2.4, 9.58, 34.52], [3.63, 8.87, 32.42], [3.64, 11.66, 32.43], [3.61, 6.09, 32.43], [2.43, 10.94, 30.33], [2.43, 8.13, 30.3], [0.04, 9.57, 30.32], [1.24, 8.87, 28.14], [3.69, 7.54, 28.24], [3.68, 10.23, 28.24], [0.09, 10.96, 26.08], [0.07, 7.96, 25.97], [2.69, 9.52, 26.17], [3.63, 13.01, 36.63], [1.33, 11.7, 36.62], [1.09, 14.31, 36.63], [4.84, 10.94, 34.56], [2.43, 12.3, 34.52], [4.82, 13.71, 34.52], [1.21, 13.0, 32.42], [1.22, 15.79, 32.43], [1.2, 10.22, 32.43], [4.81, 15.08, 30.32], [4.83, 12.3, 30.33], [2.41, 13.74, 30.3], [3.66, 13.02, 28.18], [1.23, 11.68, 28.23], [1.18, 14.36, 28.2], [2.3, 14.98, 26.03], [2.43, 12.23, 26.17], [4.79, 13.8, 25.97], [1.21, 0.61, 36.63], [3.74, 15.83, 36.62], [3.51, 1.91, 36.63], [2.42, 15.07, 34.56], [0.01, 16.43, 34.52], [2.4, 1.31, 34.52], [3.63, 0.6, 32.42], [3.64, 3.39, 32.43], [3.61, 14.35, 32.43], [2.41, 2.68, 30.32], [2.38, 16.44, 30.29], [4.82, 1.34, 30.3], [1.1, 0.59, 28.12], [3.54, 15.78, 28.19], [3.55, 1.93, 28.19], [4.74, 2.72, 26.03], [4.58, 16.38, 25.96], [2.36, 1.38, 26.05], [3.63, 4.74, 36.63], [1.33, 3.43, 36.62], [1.09, 6.04, 36.63], [4.84, 2.67, 34.56], [2.43, 4.03, 34.52], [4.82, 5.44, 34.52], [1.21, 4.74, 32.42], [1.22, 7.52, 32.43], [1.2, 1.95, 32.43], [0.03, 6.79, 30.35], [4.83, 4.02, 30.32], [2.44, 5.44, 30.31], [3.7, 4.78, 28.16], [1.19, 3.37, 28.21], [1.26, 6.11, 28.22], [2.59, 6.71, 26.1], [2.36, 3.99, 26.15], [0.3, 5.52, 25.93]], "largest_force_eV_per_A": 0.062}, "run_times": ["structure search with the learned potential PET-MAD and D3 (198 atoms): 412 s on 16 vCPUs (AMD EPYC).", "r²SCAN+rVV10 potentials and edges of a bulk crystal in our DFT code (14 atoms): 9 s on 16 vCPUs (Intel Xeon).", "HSE06 band edges of a bulk crystal in our DFT code (14 atoms): 10 s on 16 vCPUs (AMD EPYC).", "r²SCAN+rVV10 relaxation of a slab in our DFT code, 3 runs (72 to 198 atoms): 104 to 1,194 s each on 16 vCPUs (AMD EPYC).", "r²SCAN+rVV10 single point of a slab in our DFT code, 3 runs (72 to 198 atoms): 37 to 542 s each on 16 vCPUs (AMD EPYC)."]}